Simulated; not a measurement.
{"material": "amorphous Al₆₅Si₃₅ oxynitride with 34% N", "family": "silicate, aluminate and oxynitride glasses", "design": {"Al": 65, "Mg": 0, "Sr": 0, "La": 0, "Y": 0, "Sc": 0, "Ta": 0, "Ti": 0, "nitrogen": 34}, "nominal_atomic_percent": {"Al": 26.73, "Si": 14.39, "O": 38.86, "N": 20.02}, "method": "One small cell of this glass, which a learned potential quenched from the melt. r²SCAN in the DFT code relaxed the atoms without spin, in a cell whose volume the potential had set, and HSE06 was run on the result. A gap lies between a cell's highest filled and lowest empty levels at Γ, so tail and defect states count. The formation energy is from the elements' crystals and O₂ and N₂ molecules, with no correction. The quench is many orders of magnitude faster than any real melt's, and the glass has no hydrogen or pores, so a deposited film may be denser or lighter. This composition may crystallise, unmix or lose nitrogen when it is really melted.", "check_against_measurements": "None of these values has been checked against measurements.", "atoms_in_the_cell": {"Al": 21, "N": 15, "O": 31, "Si": 11}, "shows_crystalline_order": false, "formation_energy_ev_per_atom": -2.388, "r2scan_gap_ev": 3.781, "hse06_gap_ev": 4.674, "relaxation": {"converged": true, "steps": 5, "energy_change_ev": -0.073, "largest_force_left_ev_per_angstrom": 0.056}, "structure_from_the_learned_potential": {"cubic_cell_side_angstrom": 9.696, "positions_angstrom": {"Al": [[7.22, 6.341, 5.956], [0.01, 3.112, 3.573], [0.479, 6.091, 4.549], [3.315, 4.0, 2.147], [7.574, 8.807, 1.281], [8.776, 2.027, 0.618], [4.391, 2.063, 6.319], [9.069, 1.114, 7.477], [1.282, 9.429, 0.233], [8.303, 4.379, 8.442], [3.005, 6.716, 2.685], [7.522, 2.699, 5.955], [7.429, 4.829, 3.754], [6.898, 8.585, 7.973], [7.239, 1.502, 3.174], [3.912, 9.014, 7.649], [0.3, 8.56, 3.017], [5.326, 7.221, 0.314], [6.475, 1.976, 8.535], [2.752, 8.478, 4.786], [0.463, 4.687, 1.481]], "N": [[2.436, 0.551, 4.526], [2.612, 2.187, 7.018], [7.822, 3.041, 4.109], [7.31, 3.239, 9.617], [1.569, 7.407, 3.749], [4.038, 0.645, 2.126], [7.925, 0.831, 1.658], [9.274, 5.341, 0.029], [2.206, 5.309, 1.371], [6.25, 0.143, 3.941], [0.464, 1.287, 9.129], [1.022, 7.649, 0.044], [7.064, 8.109, 6.216], [7.733, 7.833, 9.404], [4.919, 3.288, 1.523]], "O": [[2.682, 0.01, 8.777], [0.381, 4.827, 3.309], [4.637, 0.366, 6.528], [5.191, 8.15, 8.503], [5.992, 2.667, 6.958], [5.59, 5.525, 0.132], [5.189, 1.191, 9.362], [2.995, 7.876, 6.482], [1.356, 0.102, 2.063], [0.703, 0.412, 6.579], [3.771, 5.228, 3.453], [4.435, 3.145, 4.912], [7.083, 4.952, 2.106], [8.818, 9.024, 4.184], [2.769, 6.067, 8.375], [8.907, 7.677, 1.889], [3.581, 7.31, 0.966], [5.893, 8.291, 1.717], [6.048, 5.336, 4.83], [7.893, 0.971, 5.873], [7.509, 5.302, 7.252], [7.539, 0.571, 8.294], [0.755, 2.567, 4.993], [2.907, 2.31, 0.138], [3.819, 5.443, 6.116], [9.643, 3.012, 1.776], [8.405, 6.026, 4.668], [1.212, 5.9, 6.124], [2.342, 2.657, 2.761], [4.082, 8.045, 3.607], [8.679, 2.918, 7.324]], "Si": [[6.23, 4.249, 0.917], [5.084, 9.176, 2.903], [4.509, 4.735, 4.862], [2.124, 1.636, 8.548], [4.344, 1.826, 0.861], [2.608, 6.259, 6.793], [9.112, 7.013, 0.233], [7.47, 9.276, 5.075], [1.628, 1.468, 5.755], [2.546, 1.06, 2.912], [2.303, 6.521, 0.161]]}}, "structure_relaxed_by_dft": {"cubic_cell_side_angstrom": 9.696, "positions_angstrom": {"Al": [[7.221, 6.359, 5.974], [9.641, 3.111, 3.586], [0.476, 6.081, 4.567], [3.339, 3.988, 2.123], [7.577, 8.815, 1.297], [8.766, 2.018, 0.621], [4.385, 2.067, 6.318], [9.077, 1.123, 7.464], [1.3, 9.431, 0.223], [8.296, 4.391, 8.447], [3.0, 6.707, 2.68], [7.518, 2.704, 5.956], [7.411, 4.851, 3.754], [6.912, 8.596, 7.974], [7.131, 1.573, 3.133], [3.916, 9.015, 7.65], [0.309, 8.56, 3.032], [5.357, 7.214, 0.308], [6.492, 1.982, 8.522], [2.75, 8.47, 4.795], [0.453, 4.675, 1.496]], "N": [[2.448, 0.544, 4.526], [2.601, 2.183, 7.001], [7.773, 3.06, 4.112], [7.325, 3.243, 9.612], [1.572, 7.388, 3.762], [4.052, 0.634, 2.12], [7.879, 0.852, 1.668], [9.272, 5.346, 0.038], [2.201, 5.301, 1.376], [6.246, 0.166, 3.94], [0.475, 1.296, 9.131], [1.027, 7.65, 0.038], [7.094, 8.125, 6.223], [7.706, 7.818, 9.422], [4.969, 3.257, 1.541]], "O": [[2.69, 0.027, 8.776], [0.364, 4.82, 3.324], [4.624, 0.366, 6.528], [5.195, 8.153, 8.501], [5.991, 2.659, 6.951], [5.595, 5.515, 0.134], [5.213, 1.187, 9.355], [2.971, 7.869, 6.494], [1.368, 0.102, 2.061], [0.693, 0.393, 6.571], [3.789, 5.218, 3.432], [4.445, 3.145, 4.902], [7.082, 4.968, 2.106], [8.828, 9.009, 4.191], [2.771, 6.037, 8.378], [8.927, 7.701, 1.876], [3.586, 7.296, 0.958], [5.901, 8.277, 1.73], [6.035, 5.358, 4.836], [7.91, 0.984, 5.872], [7.487, 5.307, 7.26], [7.561, 0.578, 8.298], [0.723, 2.529, 4.969], [2.938, 2.326, 0.128], [3.798, 5.447, 6.094], [9.633, 3.001, 1.787], [8.396, 6.041, 4.673], [1.181, 5.884, 6.155], [2.379, 2.647, 2.752], [4.086, 8.033, 3.611], [8.688, 2.924, 7.317]], "Si": [[6.254, 4.251, 0.909], [5.092, 9.17, 2.909], [4.514, 4.735, 4.852], [2.14, 1.652, 8.543], [4.366, 1.811, 0.851], [2.591, 6.25, 6.795], [9.113, 7.015, 0.241], [7.486, 9.3, 5.077], [1.608, 1.445, 5.749], [2.566, 1.053, 2.914], [2.302, 6.51, 0.158]]}}, "run_times": ["a learned potential's quench at 7 K/ps in LAMMPS, 4 melts to a run, 4 runs (399 to 401 atoms): 4,888 to 5,577 s each on 4 vCPUs (AMD EPYC).", "a learned potential's quench of 6 small cells in LAMMPS (80 atoms): 223 s on 4 vCPUs (AMD EPYC).", "r²SCAN relaxation, 6 runs (78 to 80 atoms): 19 to 36 s each on 16 vCPUs (Intel Xeon).", "r²SCAN single point, 6 runs (78 to 80 atoms): 6 to 12 s each on 16 vCPUs (Intel Xeon).", "HSE06 single point, 6 runs (78 to 80 atoms): 18 to 28 s each on 16 vCPUs (Intel Xeon)."]}